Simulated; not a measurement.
{"formula": "V4MoS8", "space_group": "P6_3/mmc", "property": "magnetic ground state among collinear orders", "method": {"name": "r²SCAN", "program": "dft", "known_error": "On metals of V to Ni other than oxides and halides in our tests, it told rightly whether a magnet has a net moment or is an antiferromagnet in 82 of 96, made strong magnets' net moments 14% too large on average, and gave moments to 13 of 22 that have no magnetic order. Its competing phases and elements may have used any of our builds. Put on one zero, their energies agreed within 0.13 meV per atom in nine of ten, but about one magnetic run in fifty ended in another state."}, "notes": ["The moments are spins alone, and a site's is that within a sphere whose radius is about 0.4 of its atom's shortest bond.", "A label such as V1 counts that element's sites, in the structure's order.", "Moments that are too large can reverse the polarisation's sign, as they do in iron.", "In our tests r²SCAN made most magnetic metals' net moments too large, a few by over half. A weak moment can be several times too large, and even a large one may not be real.", "Without a U, r²SCAN can turn an insulating sulfide or selenide with moments into a metal, as r²SCAN did GaV₄S₈ in our tests, though most such metals had no gap in HSE06 either."], "caution": "Some of these results are doubtful; see the notes after them.", "values": {"magnetic_order": "ferrimagnetic", "kind_of_order_is_decided_in_this_method": false, "net_moment_μB_per_formula_unit": 2.05, "magnetisation_T": 0.11, "site_moments_μB": {"Mo": 1.33, "V1": -0.15, "V2": [0.56, 0.44, -0.68]}, "spin_polarisation_at_fermi_level_percent": -9, "list_of_orders": [{"order": "spins opposed in none of the Mo–V2 pairs at 4.40 Å, none of the V2–V2 pairs at 6.02 Å and all of the Mo–V2 pairs at 6.24 Å (0.3 to 0.5 μB on only half of the V)", "energy_meV_per_magnetic_atom": -3.8}, {"order": "the ground state's order (spins opposed in 2/3 of the V2–V2 pairs at 3.06 Å, 1/3 of the Mo–V2 pairs at 4.40 Å, 2/3 of the V2–V2 pairs at 6.02 Å and 1/3 of the Mo–V2 pairs at 6.24 Å)", "energy_meV_per_magnetic_atom": -3.3}, {"order": "spins opposed in 2/3 of the V2–V2 pairs at 3.06 Å, half of the Mo–V2 pairs at 4.40 Å, all of the V2–V2 pairs at 6.02 Å and half of the Mo–V2 pairs at 6.24 Å (0.2 to 0.6 μB on only 3/4 of the V)", "energy_meV_per_magnetic_atom": -2.8}, {"order": "parallel spins (no moment on V)", "energy_meV_per_magnetic_atom": 0}, {"order": "spins opposed in all of the V2–V2 pairs at 3.06 Å, half of the Mo–V2 pairs at 4.40 Å, all of the V2–V2 pairs at 6.02 Å and half of the Mo–V2 pairs at 6.24 Å (0.5 μB on only half of the V)", "energy_meV_per_magnetic_atom": 0.8}]}, "structure": {"cell": {"a": 6.437, "c": 12.025}, "sites": [["Mo", "2a", 0, 0, 0], ["V", "2b", 0, 0, 0.25], ["V", "6h", 0.4919, 0.9838, 0.25], ["S", "4f", "1/3", "2/3", 0.1248], ["S", "12k", 0.1675, 0.335, 0.6298]], "relaxed_in": "r²SCAN", "starting_structure": "a guess, made by putting other elements into a known structure and scaling its cell"}, "ground_state": {"method": "r²SCAN", "program": "dft", "energy_above_hull_meV_per_atom": 128}, "notes_on_the_results": {"notes": ["By their coarse meshes of k-points, the list's energies can be several meV off.", "The polarisation is averaged over about 0.1 eV, and is negative since it favours the minority spin.", "The magnetic order is undecided, since the lowest states are too close to rank with confidence. One of them has opposed spins and no net moment, and the values are for another. Spins are opposed in all of the V2–V2 pairs at 3.06 Å and in all at 3.37 Å.", "This is the lowest state found from 76 collinear starts. The list's distances and energies, per magnetic atom, are from rougher runs with fewer k-points, on the structure relaxed from parallel spins. With the two compared states relaxed and with the full k-points, this state lies 3.2 meV per magnetic atom below the state whose large Mo and V spins are parallel. The order that is lowest in the list ends 1.2 meV per magnetic atom above this one. The list leaves out further states, from −2.1 up. The atoms that count as magnetic here are all of the Mo and half of the V.", "In its magnetic order, a distortion shifts atoms by up to 0.01 Å, which is averaged out in the structure that is given."]}}